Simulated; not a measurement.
{"material": "I23 Bi₁₂SiO₂₀(100) on F-43m GaN(100)", "family": "junctions of semiconductors and insulators", "design": {"substrate": "GaN F-43m", "film": "Bi12SiO20", "fit": 1}, "method": "One abrupt interface between two stoichiometric slabs in vacuum, at 0 K, with the film strained to the substrate. Indices are on the axes of each space group's standard setting. Each crystal was relaxed beforehand in r²SCAN+rVV10 in VASP. The learned potential PET-MAD ranked its faces and endings, and with D3 chose the arrangement, and but for magnetic metals and some other magnets set the film's thinning and inner displacements and each slab's far face, which DFT holds as they are. r²SCAN+rVV10 in our DFT code (PAW, 480 eV, dipole correction) relaxed up to 6 Å on each side of the interface, and the same atoms of each slab alone, for up to three pairs of endings. The values are those of the pair with the highest work of separation less the cost of its two cuts, which is the potential's less what the bare slabs gain in DFT. Band edges are those of the unstrained bulk crystals in HSE06, plus any spin–orbit shift, lined up by the atoms' potentials in each slab's middle, and followed to the interface along any field there. The spin–orbit shifts of Bi₁₂SiO₂₀ are HSE06's own, on that build. They're how far the whole zone's edges move, against the mean potential, when the coupling is turned on. The spin–orbit shifts of GaN are from r²SCAN in VASP.", "check_against_measurements": {"summary": "The valence offsets were compared with published measurements on 103 pairs, whatever face was measured, and the conduction offsets on 40, many of them derived from measured gaps. They were 0.91 and 0.93 eV off (root mean square). Half of the valence offsets were within 0.38 eV, but 19 missed by over 1 eV, and the worst by 3.9 eV. Sorted afterwards, those with a face that is said to be made neutral by a partly filled plane, or with a warning of a field, did no better than predicting no change, and those with a gap of over 6 eV were about 1.2 eV off. The work and the dipole are unchecked. About a fifth of the library was added after this comparison: most of its magnets, ordered alloys and semimetals, every crystal of over 24 atoms, and those with Pr, Nd or a noble gas.", "properties": {"valence offset": {"bar": "missed, with a mean error in a change of 0.92 eV, against a bar of 0.35 and 1.76 for predicting no change", "least_change_taken_as_resolved": "0.95 eV"}, "conduction offset": {"bar": "missed, with a mean error in a change of 0.70 eV, against a bar of 0.35 and 1.42 for predicting no change", "least_change_taken_as_resolved": "0.95 eV"}}}, "known_limit": "Our DFT code often warns that a k-mesh, which is shifted off Γ, lacks the crystal's symmetry. For 107 bulk crystals with that warning, the HSE06 gaps were within 0.1 eV of VASP's. Its effect on the slabs is untested.", "warnings": ["Only those faces of Bi₁₂SiO₂₀ that have small cells were tried, so it may have one of lower energy.", "Nothing tests how far the two crystals would react in time, or whether this interface could be grown. Other faces, endings or oxygen contents can give very different values."], "caution": "Some of these results are doubtful; see the notes after them.", "substrate": {"formula": "GaN", "space_group": "F-43m", "lattice_lengths_A": [4.497, 4.497, 4.497], "face": "(100)", "cells_in_the_ending": 2, "outer_planes_before_relaxing": "N, Ga₂ at 1.1 Å, N₂ at 2.2 Å", "on_the_relaxed_bare_face": "each element's outermost atom lies at a depth of 0.0 Å for N and 1.2 Å for Ga", "hse06_gap_eV": 3.0, "r2scan_rvv10_gap_without_spin_orbit_coupling_eV": 2.14, "spin_orbit_coupling_included": true, "bare_ionisation_energy_eV": null, "bare_electron_affinity_eV": null}, "film": {"formula": "Bi12SiO20", "space_group": "I23", "lattice_lengths_A": [10.07, 10.07, 10.07], "face": "(100)", "cells_in_the_ending": 1, "outer_planes_before_relaxing": "O₂, Bi₄O₂ at 0.5 Å, O₄ at 1.2 Å, Bi₄O₂ at 1.8 Å", "on_the_relaxed_bare_face": "each element's outermost atom lies at a depth of 0.0 Å for Bi, 0.3 Å for O and 3.9 Å for Si", "note": "The lattice lengths are the unstrained crystal's, and the bare levels the strained film's.", "hse06_gap_eV": 3.2, "r2scan_rvv10_gap_without_spin_orbit_coupling_eV": 2.82, "spin_orbit_coupling_included": true, "bare_ionisation_energy_eV": 5.63, "bare_electron_affinity_eV": 2.43}, "fit": "1 cell of Bi₁₂SiO₂₀(100) on 10 of GaN(100), in 101.1 Å² and 312 atoms; the film is strained by −0.1% and −0.1% in the plane and +0.2% along its normal", "values": {"valence_offset_eV": -0.17, "conduction_offset_eV": 0.02, "work_of_separation_J_per_m2": null, "shortest_distance_across_A": 1.84, "interface_dipole_eV": null, "alignment": "between types I and II, as the two conduction edges are nearly level"}, "standard_errors": {}, "definitions": {"valence_offset_eV": "The film's valence edge less the substrate's.", "conduction_offset_eV": "The film's conduction edge less the substrate's.", "work_of_separation_J_per_m2": "The energy to part the interface into two relaxed slabs, with the film still strained.", "shortest_distance_across_A": "The shortest distance between an atom of the substrate and one of the film.", "interface_dipole_eV": "How far joining raises the film's levels against the substrate's, from where a common vacuum level puts them."}, "search": ["GaN(100) is made neutral by a partly filled outer plane, and ends, before relaxing and in 2 cells of its face, in N, Ga₂ at 1.1 Å, N₂ at 2.2 Å", "Bi₁₂SiO₂₀ ends, before relaxing and in one cell of its face, in O₂, Bi₄O₂ at 0.5 Å, O₄ at 1.2 Å, Bi₄O₂ at 1.8 Å", "Bi₁₂SiO₂₀ is chiral, and the search may have laid it in either hand"], "other_endings": null, "bonding": "shortest distance across 1.84 Å (O–Ga, the film's atom first); contacts within 1.17 times their covalent radii and 0.7 Å of both atoms' shortest: O–Ga 7.9 per nm² at 1.84–1.92 Å, Bi–N 5.9 per nm² at 2.12–2.38 Å", "structure": {"cell_A": [[-3.18, 9.539, 0.0], [-9.539, -3.18, 0.0], [0.0, 0.0, 56.0]], "symbols": "N Ga Ga N N Ga Ga N N Ga Ga N N Ga Ga N N Ga Ga N N Ga Ga N N Ga Ga N N Ga Ga N N Ga Ga N N Ga Ga N N Ga Ga N N Ga Ga N N Ga Ga N N Ga Ga N N Ga Ga N N Ga Ga N N Ga Ga N N Ga Ga N N Ga Ga N N Ga Ga N N Ga Ga N N Ga Ga N N Ga Ga N N Ga Ga N N Ga Ga N N Ga Ga N N Ga Ga N N Ga Ga N N Ga Ga N N Ga Ga N N Ga Ga N N Ga Ga N N Ga Ga N N Ga Ga N N Ga Ga N N Ga Ga N N Ga Ga N N Ga Ga N N Ga Ga N N Ga Ga N N Ga Ga N N Ga Ga N N Ga Ga N N Ga Ga N N Ga Ga N O O Bi Bi O O Si O O Bi Bi O O O O Bi Bi Bi Bi O O O O O O O O Bi Bi Bi Bi O O O O Bi Bi O O Si O O Bi Bi O O O O Bi Bi Bi Bi O O O O O O O O Bi Bi Bi Bi O O O O Bi Bi O O Si O O Bi Bi O O O O Bi Bi Bi Bi O O O O O O O O Bi Bi Bi Bi O O O O Bi Bi O O Si O O Bi Bi O O O O Bi Bi Bi Bi O O O O O O O O Bi Bi Bi Bi O O", "substrate_atoms": 180, "positions_from_the_learned_potential_A": [[-6.42, 1.59, 7.57], [-9.53, 3.44, 8.78], [-6.35, 2.92, 8.78], [-4.77, 3.18, 9.89], [-7.95, 3.18, 9.89], [-4.75, 1.59, 11.02], [-4.79, 4.77, 11.02], [-6.36, 1.59, 12.13], [-6.36, 4.77, 12.14], [-3.18, 3.18, 13.26], [-6.36, 3.18, 13.26], [-4.77, 3.18, 14.38], [-7.95, 3.18, 14.38], [-7.95, 4.77, 15.51], [-7.95, 1.59, 15.51], [-6.36, 1.59, 16.63], [-6.36, 4.77, 16.63], [-9.54, 3.18, 17.76], [-6.36, 3.18, 17.76], [-4.77, 3.18, 18.88], [-7.95, 3.18, 18.88], [-4.77, 1.59, 20.01], [-4.77, 4.77, 20.01], [-6.36, 1.59, 21.13], [-6.36, 4.77, 21.13], [-9.54, 3.18, 22.25], [-6.37, 3.18, 22.25], [-4.78, 3.2, 23.37], [-7.95, 3.17, 23.37], [-7.94, 4.75, 24.51], [-7.97, 1.58, 24.48], [-6.37, 1.59, 25.59], [-6.37, 4.73, 25.66], [-6.02, -0.03, 26.5], [-6.45, 3.15, 26.8], [-8.0, 3.02, 27.86], [-9.6, 4.77, 7.57], [-9.53, -2.92, 8.78], [-9.53, 6.1, 8.78], [-7.95, 6.36, 9.89], [-11.13, 6.36, 9.89], [-7.93, 4.77, 11.02], [-4.79, -1.59, 11.02], [-9.54, 4.77, 12.13], [-6.36, -1.59, 12.14], [-6.36, 6.36, 13.26], [-9.54, 6.36, 13.26], [-7.95, 6.36, 14.38], [-11.13, 6.36, 14.38], [-7.95, -1.59, 15.51], [-11.13, 4.77, 15.51], [-9.54, 4.77, 16.63], [-6.36, -1.59, 16.63], [0.0, 0.0, 17.76], [-9.54, 6.36, 17.76], [-7.95, 6.36, 18.88], [-11.13, 6.36, 18.88], [-7.95, 4.77, 20.01], [-7.95, 7.95, 20.01], [-9.54, 4.77, 21.13], [-6.36, -1.59, 21.13], [-12.71, 6.36, 22.24], [-9.53, 6.36, 22.25], [-7.94, 6.33, 23.36], [-11.13, 6.36, 23.36], [-7.94, -1.59, 24.47], [-11.12, 4.78, 24.5], [-9.54, 4.75, 25.6], [-6.35, -1.62, 25.56], [-9.58, 3.21, 26.79], [-9.51, 6.3, 26.75], [-11.07, 6.48, 27.85], [-9.6, -1.59, 7.57], [-3.17, 3.44, 8.78], [-9.53, -0.26, 8.78], [-7.95, -0.0, 9.89], [-1.59, 3.18, 9.89], [-7.93, -1.59, 11.02], [-7.97, 1.59, 11.02], [-9.54, -1.59, 12.13], [-9.54, 1.59, 12.14], [-6.36, -0.0, 13.26], [-9.54, -0.0, 13.26], [-7.95, -0.0, 14.38], [-1.59, 3.18, 14.38], [-1.59, 4.77, 15.51], [-1.59, 1.59, 15.51], [-9.54, -1.59, 16.63], [-9.54, 1.59, 16.63], [-3.18, 3.18, 17.76], [-9.54, 0.0, 17.76], [-7.95, -0.0, 18.88], [-1.59, 3.18, 18.88], [-7.95, -1.59, 20.01], [-7.95, 1.59, 20.01], [-9.54, -1.59, 21.13], [-9.54, 1.59, 21.13], [-3.19, 3.19, 22.24], [-9.54, 0.0, 22.24], [-7.95, 0.0, 23.36], [-1.6, 3.19, 23.37], [-1.65, 4.8, 24.47], [-1.6, 1.57, 24.45], [-9.53, -1.59, 25.6], [-9.56, 1.61, 25.59], [-12.62, 6.37, 26.79], [-9.88, 0.02, 26.53], [-1.64, 3.21, 27.83], [-3.24, 4.77, 7.57], [-6.35, 6.62, 8.78], [-3.17, 6.1, 8.78], [-11.13, 3.18, 9.89], [-4.77, 6.36, 9.89], [-11.11, 1.59, 11.02], [-11.15, 4.77, 11.02], [-3.18, 4.77, 12.13], [-3.18, 7.95, 12.14], [-9.54, 3.18, 13.26], [-3.18, 6.36, 13.26], [-11.13, 3.18, 14.38], [-4.77, 6.36, 14.38], [-4.77, 7.95, 15.51], [-4.77, 4.77, 15.51], [-3.18, 4.77, 16.63], [-3.18, 7.95, 16.63], [-6.36, 6.36, 17.76], [-3.18, 6.36, 17.76], [-11.13, 3.18, 18.88], [-4.77, 6.36, 18.88], [-1.59, 4.77, 20.01], [-11.13, 4.77, 20.01], [-3.18, 4.77, 21.13], [-3.18, 7.95, 21.13], [-6.35, 6.35, 22.25], [-3.19, 6.36, 22.25], [-11.14, 3.19, 23.36], [-4.77, 6.36, 23.38], [-4.74, 7.94, 24.51], [-4.79, 4.78, 24.52], [-3.21, 4.8, 25.65], [-3.16, 7.99, 25.63], [-3.2, 3.18, 26.72], [-3.14, 6.42, 26.81], [-4.74, 6.42, 27.89], [-6.42, 7.95, 7.57], [-6.35, 0.26, 8.78], [-3.17, -0.26, 8.78], [-1.59, -0.0, 9.89], [-4.77, 0.0, 9.89], [-4.75, 7.95, 11.02], [-1.61, 1.59, 11.02], [-6.36, 7.95, 12.13], [-3.18, 1.59, 12.14], [-3.18, 9.54, 13.26], [-3.18, -0.0, 13.26], [-1.59, -0.0, 14.38], [-4.77, -0.0, 14.38], [-4.77, 1.59, 15.51], [-7.95, 7.95, 15.51], [-6.36, 7.95, 16.63], [-3.18, 1.59, 16.63], [-6.36, -0.0, 17.76], [-3.18, 0.0, 17.76], [-1.59, 0.0, 18.88], [-4.77, 0.0, 18.88], [-4.77, 7.95, 20.01], [-1.59, 1.59, 20.01], [-6.36, 7.95, 21.13], [-3.18, 1.59, 21.13], [-6.36, -0.0, 22.24], [-3.17, -0.0, 22.24], [-1.58, -0.02, 23.36], [-4.76, -0.01, 23.37], [-4.76, 1.61, 24.45], [-7.89, 7.91, 24.46], [-6.33, 7.91, 25.62], [-3.18, 1.59, 25.59], [-6.38, 6.32, 26.81], [-3.16, -0.02, 26.69], [-4.73, -0.05, 27.78], [-10.62, 5.6, 48.43], [-8.21, 4.19, 48.42], [-2.41, 5.63, 47.33], [-6.88, 7.35, 47.33], [-6.12, 1.93, 47.65], [-9.53, -1.66, 47.64], [-9.41, 4.9, 47.61], [-5.12, -0.75, 47.16], [-10.52, 1.01, 47.16], [-3.15, 9.04, 47.72], [-6.14, 3.95, 47.72], [-8.71, 6.05, 46.63], [-10.12, 3.75, 46.63], [-3.9, 4.14, 46.51], [-2.2, -0.7, 46.51], [-8.28, 1.81, 46.01], [-7.36, -1.56, 46.01], [-4.76, 1.04, 46.07], [-1.35, 2.4, 46.07], [-6.85, 3.73, 45.72], [-11.97, 6.07, 45.71], [-3.03, 6.5, 45.4], [-6.26, 6.49, 45.4], [-9.05, -0.36, 45.13], [-6.6, 0.63, 45.13], [-4.2, -0.58, 44.48], [-1.91, 4.03, 44.48], [-7.76, 5.29, 44.46], [-11.06, 4.51, 44.46], [-5.36, 8.38, 44.44], [-3.93, 4.6, 44.44], [-6.86, -2.25, 44.04], [-8.78, 2.51, 44.05], [-4.24, 2.4, 43.6], [-1.87, 1.05, 43.61], [-5.54, -0.95, 42.81], [-10.11, 1.22, 42.81], [-12.26, 5.36, 42.8], [-6.56, 4.44, 42.8], [-3.05, 1.72, 42.67], [-11.41, 2.82, 42.53], [-7.41, 6.98, 42.53], [-6.65, 2.37, 42.52], [-8.99, -2.11, 42.52], [-2.44, 2.92, 41.71], [-3.67, 0.53, 41.71], [-7.14, -2.34, 41.32], [-8.51, 2.6, 41.32], [-5.08, 8.27, 40.9], [-4.2, 4.71, 40.9], [-11.03, 4.2, 40.84], [-7.79, 5.6, 40.83], [-0.54, 0.47, 40.67], [-5.56, 2.98, 40.67], [-6.51, 0.43, 40.19], [-9.14, -0.17, 40.18], [-5.87, 5.94, 40.1], [-3.42, 7.04, 40.1], [-10.67, 2.39, 39.61], [-8.16, 7.41, 39.61], [-1.34, 2.14, 39.45], [-4.77, 1.3, 39.45], [-8.53, 1.82, 39.38], [-7.11, -1.56, 39.38], [-3.71, 4.11, 38.96], [-2.39, -0.66, 38.96], [-10.61, 5.52, 38.57], [-8.21, 4.29, 38.57], [-2.36, 5.41, 37.76], [-6.93, 7.58, 37.76], [-5.9, 2.18, 37.75], [-9.74, -1.92, 37.75], [-9.41, 4.9, 37.62], [-5.05, -0.36, 37.48], [-10.59, 0.62, 37.48], [-3.47, 8.73, 37.47], [-5.81, 4.25, 37.47], [-8.8, 6.1, 36.67], [-10.03, 3.71, 36.66], [-3.96, 4.02, 36.27], [-2.15, -0.58, 36.27], [-8.26, 1.91, 35.85], [-7.38, -1.65, 35.85], [-4.67, 1.03, 35.79], [-1.44, 2.42, 35.79], [-6.9, 3.65, 35.63], [-11.92, 6.15, 35.63], [-3.33, 6.79, 35.14], [-5.96, 6.19, 35.14], [-9.05, -0.42, 35.06], [-6.59, 0.69, 35.06], [-4.31, -0.79, 34.56], [-1.8, 4.23, 34.56], [-7.7, 5.32, 34.4], [-11.13, 4.48, 34.4], [-5.35, 8.18, 34.33], [-3.93, 4.8, 34.33], [-6.93, -2.24, 33.91], [-8.77, 2.52, 33.93], [-4.18, 2.43, 33.55], [-1.9, 1.03, 33.58], [-5.54, -0.98, 32.78], [-10.14, 1.3, 32.77], [-12.27, 5.33, 32.77], [-6.65, 4.51, 32.66], [-3.04, 1.7, 32.6], [-11.34, 2.93, 32.45], [-7.49, 6.94, 32.4], [-6.47, 2.44, 32.31], [-9.13, -2.17, 32.24], [-2.22, 2.76, 31.64], [-3.84, 0.56, 31.73], [-10.45, 6.81, 31.18], [-8.31, 3.0, 31.16], [-5.38, 7.81, 29.53], [-4.27, 4.77, 29.56], [-11.62, 4.5, 30.82], [-7.89, 5.29, 30.96], [-3.62, 9.39, 30.52], [-5.39, 3.17, 30.65], [-6.74, 0.86, 29.96], [-9.01, -0.8, 29.83], [-6.16, 5.71, 29.94], [-3.94, 6.71, 30.68], [-11.13, 3.21, 27.79], [-7.97, 6.37, 27.74], [-1.47, 1.75, 29.45], [-4.72, 1.34, 29.49], [-8.65, 1.77, 29.43], [-7.12, -1.7, 29.3], [-4.8, 3.14, 27.78], [-1.56, 0.01, 27.75]], "relaxed_positions_A": [[-6.42, 1.59, 7.57], [-9.53, 3.44, 8.78], [-6.35, 2.92, 8.78], [-4.77, 3.18, 9.89], [-7.95, 3.18, 9.89], [-4.75, 1.59, 11.02], [-4.79, 4.77, 11.02], [-6.36, 1.59, 12.13], [-6.36, 4.77, 12.14], [-3.18, 3.18, 13.26], [-6.36, 3.18, 13.26], [-4.77, 3.18, 14.38], [-7.95, 3.18, 14.38], [-7.95, 4.77, 15.51], [-7.95, 1.59, 15.51], [-6.36, 1.59, 16.63], [-6.36, 4.77, 16.63], [-9.54, 3.18, 17.76], [-6.36, 3.18, 17.76], [-4.77, 3.18, 18.88], [-7.95, 3.18, 18.88], [-4.77, 1.59, 20.01], [-4.77, 4.77, 20.01], [-6.36, 1.59, 21.13], [-6.36, 4.77, 21.13], [-9.54, 3.18, 22.25], [-6.37, 3.18, 22.25], [-4.78, 3.2, 23.37], [-7.95, 3.17, 23.37], [-7.94, 4.75, 24.52], [-7.97, 1.58, 24.49], [-6.37, 1.59, 25.6], [-6.37, 4.73, 25.66], [-6.03, -0.03, 26.51], [-6.46, 3.15, 26.81], [-8.01, 2.99, 27.85], [-9.6, 4.77, 7.57], [-9.53, -2.92, 8.78], [-9.53, 6.1, 8.78], [-7.95, 6.36, 9.89], [-11.13, 6.36, 9.89], [-7.93, 4.77, 11.02], [-4.79, -1.59, 11.02], [-9.54, 4.77, 12.13], [-6.36, -1.59, 12.14], [-6.36, 6.36, 13.26], [-9.54, 6.36, 13.26], [-7.95, 6.36, 14.38], [-11.13, 6.36, 14.38], [-7.95, -1.59, 15.51], [-11.13, 4.77, 15.51], [-9.54, 4.77, 16.63], [-6.36, -1.59, 16.63], [0.0, 0.0, 17.76], [-9.54, 6.36, 17.76], [-7.95, 6.36, 18.88], [-11.13, 6.36, 18.88], [-7.95, 4.77, 20.01], [-7.95, 7.95, 20.01], [-9.54, 4.77, 21.13], [-6.36, -1.59, 21.13], [-12.71, 6.36, 22.25], [-9.53, 6.36, 22.25], [-7.94, 6.33, 23.37], [-11.13, 6.36, 23.37], [-7.94, -1.59, 24.48], [-11.12, 4.78, 24.5], [-9.54, 4.75, 25.6], [-6.35, -1.62, 25.56], [-9.59, 3.21, 26.79], [-9.5, 6.31, 26.75], [-11.06, 6.5, 27.85], [-9.6, -1.59, 7.57], [-3.17, 3.44, 8.78], [-9.53, -0.26, 8.78], [-7.95, -0.0, 9.89], [-1.59, 3.18, 9.89], [-7.93, -1.59, 11.02], [-7.97, 1.59, 11.02], [-9.54, -1.59, 12.13], [-9.54, 1.59, 12.14], [-6.36, 0.0, 13.26], [-9.54, 0.0, 13.26], [-7.95, 0.0, 14.38], [-1.59, 3.18, 14.38], [-1.59, 4.77, 15.51], [-1.59, 1.59, 15.51], [-9.54, -1.59, 16.63], [-9.54, 1.59, 16.63], [-3.18, 3.18, 17.76], [-9.54, 0.0, 17.76], [-7.95, 0.0, 18.88], [-1.59, 3.18, 18.88], [-7.95, -1.59, 20.01], [-7.95, 1.59, 20.01], [-9.54, -1.59, 21.13], [-9.54, 1.59, 21.13], [-3.19, 3.18, 22.24], [-9.54, 0.0, 22.25], [-7.95, 0.0, 23.36], [-1.6, 3.19, 23.37], [-1.65, 4.8, 24.48], [-1.6, 1.57, 24.46], [-9.53, -1.59, 25.61], [-9.57, 1.61, 25.59], [-12.61, 6.37, 26.8], [-9.88, 0.02, 26.56], [-1.65, 3.2, 27.84], [-3.24, 4.77, 7.57], [-6.35, 6.62, 8.78], [-3.17, 6.1, 8.78], [-11.13, 3.18, 9.89], [-4.77, 6.36, 9.89], [-11.11, 1.59, 11.02], [-11.15, 4.77, 11.02], [-3.18, 4.77, 12.13], [-3.18, 7.95, 12.14], [-9.54, 3.18, 13.26], [-3.18, 6.36, 13.26], [-11.13, 3.18, 14.38], [-4.77, 6.36, 14.38], [-4.77, 7.95, 15.51], [-4.77, 4.77, 15.51], [-3.18, 4.77, 16.63], [-3.18, 7.95, 16.63], [-6.36, 6.36, 17.76], [-3.18, 6.36, 17.76], [-11.13, 3.18, 18.88], [-4.77, 6.36, 18.88], [-1.59, 4.77, 20.01], [-11.13, 4.77, 20.01], [-3.18, 4.77, 21.13], [-3.18, 7.95, 21.13], [-6.35, 6.35, 22.25], [-3.19, 6.36, 22.25], [-11.14, 3.19, 23.36], [-4.77, 6.36, 23.38], [-4.74, 7.94, 24.52], [-4.79, 4.78, 24.53], [-3.21, 4.8, 25.65], [-3.16, 7.99, 25.64], [-3.2, 3.19, 26.72], [-3.15, 6.42, 26.81], [-4.75, 6.41, 27.91], [-6.42, 7.95, 7.57], [-6.35, 0.26, 8.78], [-3.17, -0.26, 8.78], [-1.59, -0.0, 9.89], [-4.77, 0.0, 9.89], [-4.75, 7.95, 11.02], [-1.61, 1.59, 11.02], [-6.36, 7.95, 12.13], [-3.18, 1.59, 12.14], [-3.18, 9.54, 13.26], [-3.18, 0.0, 13.26], [-1.59, 0.0, 14.38], [-4.77, 0.0, 14.38], [-4.77, 1.59, 15.51], [-7.95, 7.95, 15.51], [-6.36, 7.95, 16.63], [-3.18, 1.59, 16.63], [-6.36, 0.0, 17.76], [-3.18, 0.0, 17.76], [-1.59, 0.0, 18.88], [-4.77, 0.0, 18.88], [-4.77, 7.95, 20.01], [-1.59, 1.59, 20.01], [-6.36, 7.95, 21.13], [-3.18, 1.59, 21.13], [-6.36, -0.0, 22.25], [-3.17, -0.0, 22.24], [-1.58, -0.01, 23.37], [-4.76, -0.01, 23.37], [-4.76, 1.61, 24.45], [-7.89, 7.91, 24.46], [-6.33, 7.91, 25.62], [-3.18, 1.6, 25.59], [-6.38, 6.32, 26.82], [-3.16, -0.01, 26.7], [-4.73, -0.04, 27.79], [-10.63, 5.61, 48.45], [-8.22, 4.2, 48.44], [-2.42, 5.64, 47.35], [-6.89, 7.35, 47.35], [-6.13, 1.93, 47.66], [-9.54, -1.65, 47.66], [-9.43, 4.9, 47.63], [-5.13, -0.74, 47.18], [-10.53, 1.01, 47.17], [-3.16, 9.04, 47.74], [-6.15, 3.95, 47.74], [-8.72, 6.06, 46.65], [-10.13, 3.76, 46.65], [-3.91, 4.15, 46.53], [-2.21, -0.69, 46.52], [-8.3, 1.82, 46.02], [-7.37, -1.55, 46.02], [-4.77, 1.04, 46.09], [-1.36, 2.41, 46.08], [-6.86, 3.74, 45.73], [-11.99, 6.08, 45.73], [-3.04, 6.5, 45.42], [-6.27, 6.49, 45.42], [-9.06, -0.35, 45.14], [-6.61, 0.63, 45.15], [-4.21, -0.58, 44.5], [-1.92, 4.03, 44.5], [-7.77, 5.29, 44.48], [-11.07, 4.52, 44.48], [-5.37, 8.38, 44.45], [-3.94, 4.61, 44.46], [-6.88, -2.24, 44.06], [-8.79, 2.51, 44.06], [-4.25, 2.4, 43.62], [-1.88, 1.05, 43.62], [-5.55, -0.95, 42.83], [-10.12, 1.22, 42.83], [-12.27, 5.37, 42.82], [-6.57, 4.44, 42.82], [-3.06, 1.73, 42.68], [-11.42, 2.83, 42.54], [-7.42, 6.98, 42.55], [-6.66, 2.38, 42.53], [-9.01, -2.11, 42.54], [-2.45, 2.93, 41.73], [-3.68, 0.53, 41.73], [-7.15, -2.33, 41.33], [-8.52, 2.61, 41.33], [-5.09, 8.28, 40.92], [-4.21, 4.72, 40.92], [-11.04, 4.21, 40.85], [-7.81, 5.6, 40.85], [-0.55, 0.47, 40.69], [-5.57, 2.98, 40.69], [-6.52, 0.43, 40.2], [-9.15, -0.16, 40.2], [-5.88, 5.95, 40.12], [-3.43, 7.05, 40.12], [-10.68, 2.4, 39.62], [-8.17, 7.42, 39.62], [-1.35, 2.14, 39.47], [-4.78, 1.31, 39.47], [-8.54, 1.82, 39.4], [-7.12, -1.55, 39.4], [-3.72, 4.11, 38.98], [-2.4, -0.66, 38.98], [-10.62, 5.52, 38.59], [-8.23, 4.29, 38.59], [-2.37, 5.41, 37.78], [-6.94, 7.58, 37.78], [-5.91, 2.19, 37.77], [-9.75, -1.91, 37.77], [-9.42, 4.91, 37.63], [-5.06, -0.35, 37.5], [-10.6, 0.62, 37.5], [-3.48, 8.74, 37.49], [-5.83, 4.25, 37.49], [-8.81, 6.11, 36.68], [-10.04, 3.71, 36.68], [-3.97, 4.02, 36.29], [-2.16, -0.57, 36.29], [-8.27, 1.92, 35.87], [-7.39, -1.64, 35.87], [-4.68, 1.03, 35.8], [-1.45, 2.42, 35.8], [-6.91, 3.65, 35.64], [-11.93, 6.16, 35.64], [-3.34, 6.79, 35.15], [-5.97, 6.2, 35.15], [-9.06, -0.41, 35.07], [-6.61, 0.69, 35.07], [-4.32, -0.78, 34.58], [-1.81, 4.24, 34.58], [-7.71, 5.32, 34.42], [-11.14, 4.49, 34.42], [-5.37, 8.18, 34.35], [-3.95, 4.81, 34.35], [-6.95, -2.23, 33.93], [-8.78, 2.53, 33.96], [-4.2, 2.42, 33.56], [-1.89, 1.05, 33.59], [-5.55, -0.96, 32.79], [-10.14, 1.3, 32.8], [-12.27, 5.34, 32.79], [-6.65, 4.52, 32.68], [-3.05, 1.7, 32.61], [-11.36, 2.92, 32.47], [-7.5, 6.95, 32.42], [-6.49, 2.45, 32.33], [-9.12, -2.17, 32.29], [-2.26, 2.78, 31.64], [-3.83, 0.54, 31.75], [-10.44, 6.84, 31.24], [-8.31, 3.01, 31.19], [-5.36, 7.82, 29.55], [-4.28, 4.77, 29.57], [-11.59, 4.52, 30.83], [-7.89, 5.31, 30.98], [-3.56, 9.39, 30.52], [-5.46, 3.19, 30.64], [-6.76, 0.85, 29.93], [-8.98, -0.77, 29.72], [-6.14, 5.75, 30.0], [-3.89, 6.73, 30.65], [-11.13, 3.21, 27.8], [-7.96, 6.35, 27.75], [-1.45, 1.75, 29.46], [-4.73, 1.35, 29.49], [-8.67, 1.78, 29.45], [-7.08, -1.71, 29.32], [-4.81, 3.15, 27.78], [-1.56, 0.02, 27.75]], "largest_force_eV_per_A": 0.056}, "notes_on_the_results": {"warnings": ["Alone, the slab of GaN has states deep in its gap, as a face that isn't fully reconstructed does. Its bare levels, the dipole and the work may therefore be far from a real surface's, and so may the line-up where the crystals hardly bond.", "The joined cell has rearranged, moving an atom of O in Bi₁₂SiO₂₀ by 2.1 Å, and another search could end elsewhere.", "The crystals have begun to react or mix, and the values include that. These atoms have lost at least half of their shortest bonds to their own crystal, and are bonded to the other: 2 O of Bi₁₂SiO₂₀ (from Bi to Ga).", "Alone, the slab of Bi₁₂SiO₂₀ has rearranged, moving an atom of O by 1.9 Å. Its bare levels are that slab's, and the work is measured against it.", "The comparison with measurements had no search of the whole zone, and took every spin–orbit shift from r²SCAN, so it doesn't test how the edges of Bi₁₂SiO₂₀ are found here."], "why_null": "Values of bare_ionisation_energy_eV, bare_electron_affinity_eV, work_of_separation_J_per_m2, interface_dipole_eV and other_endings that aren't known to be sound are left out."}, "run_times": ["structure search with the learned potential PET-MAD and D3 (312 atoms): 2,869 s on 16 vCPUs (AMD EPYC).", "r²SCAN+rVV10 potentials and edges of a bulk crystal in our DFT code, 2 runs (2 to 33 atoms): 6 to 11 s each on 16 vCPUs (AMD EPYC).", "HSE06 band edges of a bulk crystal in our DFT code (2 atoms): 4 s on 16 vCPUs (AMD EPYC).", "HSE06 band edges of a bulk crystal in our DFT code (33 atoms): 18 s on 60 vCPUs (AMD EPYC).", "r²SCAN+rVV10 relaxation of a slab in our DFT code, 7 runs (132 to 312 atoms): 144 to 1,783 s each on 16 vCPUs (AMD EPYC).", "r²SCAN+rVV10 single point of a slab in our DFT code, 7 runs (132 to 312 atoms): 71 to 594 s each on 16 vCPUs (AMD EPYC, Intel Xeon).", "HSE06 band edges of GaN, at listed points and over the zone, in our DFT code (2 atoms): 10 s on 16 vCPUs (Intel Xeon).", "HSE06 band edges of Bi₁₂SiO₂₀, at listed points and over the zone, in our DFT code (33 atoms): 38 s on 16 vCPUs (AMD EPYC).", "HSE06 band edges of Bi₁₂SiO₂₀ over the zone, without and with spin–orbit coupling, each started from r²SCAN, in our DFT code (33 atoms): 369 s on 16 vCPUs (Intel Xeon)."]}